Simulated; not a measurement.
{"material": "P2₁/m Ir₄Si₅(001) on I-42m Cu₂CdSiTe₄(001)", "family": "metals on semiconductors and insulators", "design": {"substrate": "Cu2CdSiTe4", "film": "Ir4Si5", "fit": 1}, "method": "One abrupt interface between two stoichiometric slabs in vacuum, at 0 K, with the film strained to the substrate. Indices are on the axes of each space group's standard setting. Each crystal was relaxed beforehand in r²SCAN+rVV10 in VASP. The learned potential PET-MAD ranked its faces and endings, and with D3 chose the arrangement, and but for magnetic metals and some other magnets set the film's thinning and inner displacements and each slab's far face, which DFT holds as they are. r²SCAN+rVV10 in our DFT code (PAW, 480 eV, dipole correction) relaxed up to 6 Å on each side of the interface, and the same atoms of each slab alone, for up to three pairs of endings. The values are those of the pair with the highest work of separation less the cost of its two cuts, which is the potential's less what the bare slabs gain in DFT. Band edges are those of the unstrained bulk crystals in HSE06, plus any spin–orbit shift from r²SCAN in VASP, lined up by the atoms' potentials in each slab's middle, and followed to the interface along any field there.", "check_against_measurements": {"summary": "The barriers were compared with published measurements on 249 pairs, whatever face was measured and with a pair's two barriers related by its measured gap, and were 0.45 eV off for electrons and 0.53 for holes (root mean square), with the largest misses on wide gaps. Their differences between two substrates under one metal beat predicting none, though for electrons only narrowly without the gaps of over 5 eV, but those between two metals on one substrate didn't: they were 0.44 eV off against 0.38, though 70% of those measured at 0.2 eV or more had the right sign. The works were compared with those of 62 pairs, mostly from liquid drops on ceramics or glass and then raised by 28% (the median by which the solid metals' calculated surface energies exceed their liquids' measured surface tensions), and were 0.76 J/m² too high on average, most of all on nitrides, SiC and diamond, and their differences were worse than predicting none (1.04 against 0.54 J/m²). The dipole is unchecked. Where two metals' barriers were calculated to differ by 0.65 eV or more, the measured difference was typically a third of that, so a ranking of metals is the calculation's, and may not hold in real contacts. The 25 electron barriers that were calculated at 0.6 eV or less, with 1.5 eV or more for holes, were 0.5 eV too low on average. About a fifth of the library was added after this comparison: most of its magnets, ordered alloys and semimetals, every crystal of over 24 atoms, and those with Pr, Nd or a noble gas. Eleven electron barriers with those metals, seven of them Cr's, were then 0.77 eV off, or 0.43 without Cr on BN, which was 2.2 eV too low. Three more were stopped unfinished.", "properties": {"electron barrier": {"bar": "missed, with an error in a change of substrate of 0.63 eV, against a bar of 0.40 and 1.31 for predicting no change", "least_change_taken_as_resolved": "0.65 eV"}, "hole barrier": {"bar": "missed, with an error in a change of substrate of 0.80 eV, against a bar of 0.40 and 1.71 for predicting no change", "least_change_taken_as_resolved": "0.8 eV"}}, "failed": {"a barrier's change between two metals on one substrate": "an error of 0.44 eV, against a bar of 0.40 and 0.38 for predicting no change", "work of separation": "an error in a change of 1.04 J/m², against a bar of 0.45 and 0.54 for predicting no change"}}, "warnings": ["Nothing tests how far the two crystals would react in time, or whether this interface could be grown. Other faces, endings or oxygen contents can give very different values."], "caution": "Some of these results are doubtful; see the notes after them.", "substrate": {"formula": "Cu2CdSiTe4", "space_group": "I-42m", "lattice_lengths_A": [6.119, 6.119, 11.788], "face": "(001)", "cells_in_the_ending": 1, "outer_planes_before_relaxing": "Cu, Te₂ at 1.4 Å, CdSi at 2.9 Å (the cut goes through a plane of Cu₂, and leaves it partly filled, with Cu)", "on_the_relaxed_bare_face": "each element's outermost atom lies at a depth of 0.0 Å for Cu, 0.0 Å for Te, 1.6 Å for Cd and 1.7 Å for Si", "hse06_gap_eV": 1.14, "r2scan_rvv10_gap_without_spin_orbit_coupling_eV": 0.75, "spin_orbit_coupling_included": true, "bare_ionisation_energy_eV": 4.85, "bare_electron_affinity_eV": 3.71}, "film": {"formula": "Ir4Si5", "space_group": "P2_1/m", "lattice_lengths_A": [5.893, 3.611, 12.346], "face": "(001)", "cells_in_the_ending": 1, "outer_planes_before_relaxing": "Si, Ir at 0.3 Å, Ir at 1.5 Å, Si at 1.9 Å", "on_the_relaxed_bare_face": "each element's outermost atom lies at a depth of 0.0 Å for Si and 0.5 Å for Ir", "note": "The lattice lengths are the unstrained crystal's, and the bare levels the strained film's.", "bare_work_function_eV": 4.79}, "fit": "5 cells of Ir₄Si₅(001) on 3 of Cu₂CdSiTe₄(001), with [100] along [100], in 112.3 Å² and 186 atoms; the film is strained by +3.8% and +1.7% in the plane and −1.2% along its normal", "values": {"electron_barrier_eV": 0.29, "hole_barrier_eV": 0.85, "work_of_separation_J_per_m2": 1.13, "shortest_distance_across_A": 2.37, "interface_dipole_eV": 0.78}, "standard_errors": {}, "definitions": {"electron_barrier_eV": "The substrate's conduction edge less the Fermi level.", "hole_barrier_eV": "The Fermi level less the substrate's valence edge.", "work_of_separation_J_per_m2": "The energy to part the interface into two relaxed slabs, with the film still strained.", "shortest_distance_across_A": "The shortest distance between an atom of the substrate and one of the film.", "interface_dipole_eV": "How far joining raises the film's levels against the substrate's, from where a common vacuum level puts them."}, "search": ["the learned potential PET-MAD, with D3's dispersion, relaxed 48 placings of 3 pairs of endings, and has a work of separation of 1.25 J/m² for this one", "Cu₂CdSiTe₄ ends, before relaxing and in one cell of its face, in Cu, Te₂ at 1.4 Å, CdSi at 2.9 Å (the cut goes through a plane of Cu₂, and leaves it partly filled, with Cu)", "Ir₄Si₅ ends, before relaxing and in one cell of its face, in Si, Ir at 0.3 Å, Ir at 1.5 Å, Si at 1.9 Å"], "other_endings": ["in the same DFT with Ir₄Si₅ ending in Si, Si at 1.0 Å, Ir₂ at 1.6 Å, Si at 2.7 Å, which ranks 0.04 J/m² behind: electron barrier 0.22 eV, hole barrier 0.92 eV, dipole +0.23 eV and work of separation 1.09 J/m², with a bare work function of 4.16 eV for Ir₄Si₅ and Si–Cu nearest across (its joined cell's furthest atom, of Cu, moved 1.06 Å; less sure, for a rearranged bare slab and the start of a reaction or of mixing)", "in the same DFT with Ir₄Si₅ ending in Ir, Si at 0.3 Å, Si at 1.1 Å, Si at 2.1 Å, which ranks 0.13 J/m² behind: electron barrier 0.40 eV, hole barrier 0.74 eV, dipole +1.04 eV and work of separation 1.09 J/m², with a bare work function of 5.16 eV for Ir₄Si₅ and Si–Cu nearest across (its joined cell's furthest atom, of Cu, moved 1.38 Å; less sure, for a rearranged joined cell and a rearranged bare slab)"], "bonding": "shortest distance across 2.37 Å (Si–Cu, the film's atom first); contacts within 1.17 times their covalent radii and 0.7 Å of both atoms' shortest: Si–Cu 2.7 per nm² at 2.37–2.60 Å, Ir–Cu 6.2 per nm² at 2.53–2.92 Å, Si–Te 2.7 per nm² at 2.64–2.87 Å, Ir–Te 4.5 per nm² at 2.75–3.22 Å", "structure": {"cell_A": [[6.119, 0.0, 0.0], [0.0, 18.358, 0.0], [0.0, 0.0, 48.0]], "symbols": "Cu Te Te Cd Si Te Te Cu Cu Te Te Cd Si Te Te Cu Cu Te Te Cd Si Te Te Cu Cu Te Te Cd Si Te Te Cu Cu Te Te Cd Si Te Te Cu Cu Te Te Cd Si Te Te Cu Cu Te Te Cd Si Te Te Cu Cu Te Te Cd Si Te Te Cu Cu Te Te Cd Si Te Te Cu Cu Te Te Cd Si Te Te Cu Cu Te Te Cd Si Te Te Cu Cu Te Te Cd Si Te Te Cu Si Si Ir Ir Si Si Ir Ir Si Si Ir Ir Si Si Si Ir Ir Si Si Si Ir Ir Si Si Ir Ir Si Si Ir Ir Si Si Si Ir Ir Si Si Si Ir Ir Si Si Ir Ir Si Si Ir Ir Si Si Si Ir Ir Si Si Si Ir Ir Si Si Ir Ir Si Si Ir Ir Si Si Si Ir Ir Si Si Si Ir Ir Si Si Ir Ir Si Si Ir Ir Si Si Si Ir Ir Si", "substrate_atoms": 96, "positions_from_the_learned_potential_A": [[3.05, 6.15, 6.99], [1.2, 4.6, 7.0], [4.94, 1.54, 7.0], [3.05, 3.06, 8.54], [6.12, 6.12, 8.63], [4.69, 4.71, 10.2], [1.42, 1.41, 10.21], [6.12, 3.06, 11.56], [3.06, 6.12, 11.56], [4.46, 1.65, 12.91], [1.65, 4.46, 12.91], [6.12, 6.12, 14.5], [3.06, 3.06, 14.5], [1.65, 1.65, 16.09], [4.46, 4.46, 16.09], [3.06, 6.12, 17.45], [6.12, 3.06, 17.45], [1.4, 4.71, 18.8], [4.71, 1.4, 18.8], [3.06, 3.06, 20.4], [6.12, 6.12, 20.4], [4.71, 4.71, 21.99], [1.4, 1.4, 21.99], [6.12, 3.06, 23.34], [3.06, 6.12, 23.34], [4.48, 1.65, 24.69], [1.66, 4.46, 24.67], [6.11, 18.29, 26.24], [3.08, 3.08, 26.24], [1.85, 1.48, 27.81], [4.58, 4.36, 27.85], [5.93, 2.6, 29.11], [3.05, 12.27, 6.99], [1.2, 10.72, 7.0], [4.94, 7.66, 7.0], [3.05, 9.17, 8.54], [6.12, 12.24, 8.63], [4.69, 10.83, 10.2], [1.42, 7.52, 10.21], [6.12, 9.18, 11.56], [3.06, 12.24, 11.56], [4.46, 7.77, 12.91], [1.65, 10.58, 12.91], [6.12, 12.24, 14.5], [3.06, 9.18, 14.5], [1.65, 7.77, 16.09], [4.46, 10.58, 16.09], [3.06, 12.24, 17.45], [6.12, 9.18, 17.45], [1.4, 10.83, 18.8], [4.71, 7.52, 18.8], [3.06, 9.18, 20.4], [6.12, 12.24, 20.4], [4.71, 10.83, 21.99], [1.4, 7.52, 21.99], [6.12, 9.18, 23.34], [3.06, 12.24, 23.34], [4.42, 7.83, 24.72], [1.64, 10.59, 24.77], [6.04, 6.09, 26.17], [3.04, 9.2, 26.4], [1.6, 7.59, 27.86], [4.56, 10.51, 28.11], [0.12, 8.95, 29.39], [3.05, 0.03, 6.99], [1.2, 16.84, 7.0], [4.94, 13.78, 7.0], [3.05, 15.29, 8.54], [6.12, 0.0, 8.63], [4.69, 16.95, 10.2], [1.42, 13.64, 10.21], [6.12, 15.3, 11.56], [3.06, 18.36, 11.56], [4.46, 13.89, 12.91], [1.65, 16.7, 12.91], [6.12, 18.36, 14.5], [3.06, 15.3, 14.5], [1.65, 13.89, 16.09], [4.46, 16.7, 16.09], [3.06, 18.36, 17.45], [6.12, 15.3, 17.45], [1.4, 16.95, 18.8], [4.71, 13.64, 18.8], [3.06, 15.3, 20.4], [6.12, 18.36, 20.4], [4.71, 16.95, 21.99], [1.4, 13.64, 21.99], [6.12, 15.3, 23.34], [3.06, 18.36, 23.34], [4.49, 13.83, 24.74], [1.68, 16.68, 24.67], [6.11, 12.19, 26.39], [3.08, 15.28, 26.28], [1.39, 14.22, 27.88], [4.35, 16.78, 27.86], [0.24, 15.96, 29.44], [3.31, 17.67, 41.01], [0.37, 1.15, 40.25], [5.21, 17.67, 39.63], [2.68, 1.15, 39.67], [1.39, 17.67, 38.55], [4.39, 1.15, 37.84], [5.71, 17.67, 36.92], [2.08, 1.15, 36.92], [3.41, 17.67, 36.02], [0.25, 1.16, 35.32], [5.06, 17.71, 34.18], [2.58, 1.17, 34.16], [1.27, 17.66, 33.65], [4.48, 1.18, 32.58], [1.66, 1.17, 31.9], [0.29, 17.55, 31.51], [3.55, 1.31, 30.44], [2.28, 17.69, 30.22], [3.31, 2.99, 41.01], [0.37, 4.82, 40.25], [5.21, 2.98, 39.63], [2.68, 4.82, 39.67], [1.39, 2.98, 38.55], [4.39, 4.82, 37.84], [5.71, 2.99, 36.92], [2.08, 4.82, 36.92], [3.41, 2.98, 36.02], [0.25, 4.83, 35.32], [5.04, 2.99, 34.21], [2.58, 4.84, 34.19], [1.23, 3.01, 33.65], [4.46, 4.81, 32.6], [1.77, 4.85, 31.88], [0.09, 3.04, 31.58], [3.65, 4.6, 30.38], [1.96, 3.03, 30.16], [3.31, 6.66, 41.01], [0.37, 8.49, 40.25], [5.21, 6.66, 39.63], [2.68, 8.49, 39.67], [1.39, 6.66, 38.55], [4.39, 8.49, 37.84], [5.71, 6.66, 36.92], [2.08, 8.49, 36.92], [3.41, 6.65, 36.02], [0.25, 8.5, 35.32], [5.04, 6.64, 34.16], [2.6, 8.51, 34.2], [1.25, 6.68, 33.63], [4.55, 8.49, 32.7], [1.9, 8.56, 31.92], [0.47, 6.78, 31.44], [3.82, 8.8, 30.54], [2.66, 6.73, 30.21], [3.31, 10.33, 41.01], [0.37, 12.16, 40.25], [5.21, 10.33, 39.63], [2.68, 12.16, 39.67], [1.39, 10.33, 38.55], [4.39, 12.16, 37.84], [5.71, 10.33, 36.92], [2.08, 12.16, 36.92], [3.41, 10.32, 36.02], [0.25, 12.17, 35.32], [5.06, 10.35, 34.22], [2.61, 12.16, 34.18], [1.24, 10.35, 33.66], [4.5, 12.15, 32.6], [1.79, 12.14, 31.87], [0.14, 10.32, 31.57], [3.7, 11.84, 30.42], [2.0, 10.29, 30.13], [3.31, 14.0, 41.01], [0.37, 15.84, 40.25], [5.21, 14.0, 39.63], [2.68, 15.83, 39.67], [1.39, 14.0, 38.55], [4.39, 15.84, 37.84], [5.71, 14.0, 36.92], [2.08, 15.83, 36.92], [3.41, 13.99, 36.02], [0.25, 15.84, 35.32], [5.07, 13.97, 34.17], [2.63, 15.84, 34.2], [1.28, 14.01, 33.64], [4.58, 15.82, 32.68], [1.98, 15.84, 31.9], [0.49, 14.1, 31.47], [3.89, 15.99, 30.47], [2.68, 13.96, 30.18]], "relaxed_positions_A": [[3.05, 6.15, 6.99], [1.2, 4.6, 7.0], [4.94, 1.54, 7.0], [3.05, 3.06, 8.54], [6.12, 6.12, 8.63], [4.69, 4.71, 10.2], [1.42, 1.41, 10.21], [6.12, 3.06, 11.56], [3.06, 6.12, 11.56], [4.46, 1.65, 12.91], [1.65, 4.46, 12.91], [6.12, 6.12, 14.5], [3.06, 3.06, 14.5], [1.65, 1.65, 16.09], [4.46, 4.46, 16.09], [3.06, 6.12, 17.45], [6.12, 3.06, 17.45], [1.4, 4.71, 18.8], [4.71, 1.4, 18.8], [3.06, 3.06, 20.4], [6.12, 6.12, 20.4], [4.71, 4.71, 21.99], [1.4, 1.4, 21.99], [6.12, 3.06, 23.34], [3.06, 6.12, 23.34], [4.5, 1.64, 24.68], [1.67, 4.45, 24.64], [6.13, 18.28, 26.23], [3.1, 3.08, 26.25], [1.85, 1.5, 27.77], [4.59, 4.42, 27.83], [6.09, 2.81, 29.07], [3.05, 12.27, 6.99], [1.2, 10.72, 7.0], [4.94, 7.66, 7.0], [3.05, 9.17, 8.54], [6.12, 12.24, 8.63], [4.69, 10.83, 10.2], [1.42, 7.52, 10.21], [6.12, 9.18, 11.56], [3.06, 12.24, 11.56], [4.46, 7.77, 12.91], [1.65, 10.58, 12.91], [6.12, 12.24, 14.5], [3.06, 9.18, 14.5], [1.65, 7.77, 16.09], [4.46, 10.58, 16.09], [3.06, 12.24, 17.45], [6.12, 9.18, 17.45], [1.4, 10.83, 18.8], [4.71, 7.52, 18.8], [3.06, 9.18, 20.4], [6.12, 12.24, 20.4], [4.71, 10.83, 21.99], [1.4, 7.52, 21.99], [6.12, 9.18, 23.34], [3.06, 12.24, 23.34], [4.4, 7.85, 24.68], [1.62, 10.62, 24.77], [6.04, 6.11, 26.11], [3.03, 9.21, 26.38], [1.61, 7.57, 27.8], [4.57, 10.4, 28.16], [0.17, 8.86, 29.44], [3.05, 0.03, 6.99], [1.2, 16.84, 7.0], [4.94, 13.78, 7.0], [3.05, 15.29, 8.54], [6.12, 0.0, 8.63], [4.69, 16.95, 10.2], [1.42, 13.64, 10.21], [6.12, 15.3, 11.56], [3.06, 18.36, 11.56], [4.46, 13.89, 12.91], [1.65, 16.7, 12.91], [6.12, 18.36, 14.5], [3.06, 15.3, 14.5], [1.65, 13.89, 16.09], [4.46, 16.7, 16.09], [3.06, 18.36, 17.45], [6.12, 15.3, 17.45], [1.4, 16.95, 18.8], [4.71, 13.64, 18.8], [3.06, 15.3, 20.4], [6.12, 18.36, 20.4], [4.71, 16.95, 21.99], [1.4, 13.64, 21.99], [6.12, 15.3, 23.34], [3.06, 18.36, 23.34], [4.5, 13.82, 24.76], [1.69, 16.67, 24.65], [6.11, 12.18, 26.48], [3.06, 15.28, 26.29], [1.38, 14.24, 27.96], [4.34, 16.82, 27.86], [0.23, 16.08, 29.42], [3.31, 17.67, 41.04], [0.37, 1.15, 40.28], [5.21, 17.67, 39.66], [2.68, 1.15, 39.7], [1.39, 17.67, 38.58], [4.39, 1.15, 37.87], [5.71, 17.68, 36.95], [2.08, 1.15, 36.95], [3.42, 17.67, 36.05], [0.25, 1.16, 35.35], [5.05, 17.71, 34.22], [2.55, 1.16, 34.18], [1.24, 17.66, 33.67], [4.46, 1.17, 32.63], [1.61, 1.14, 31.92], [0.21, 17.52, 31.54], [3.52, 1.19, 30.5], [2.15, 17.65, 30.2], [3.31, 2.99, 41.04], [0.37, 4.82, 40.28], [5.21, 2.99, 39.66], [2.68, 4.82, 39.7], [1.39, 2.99, 38.58], [4.39, 4.82, 37.87], [5.71, 2.99, 36.95], [2.08, 4.82, 36.95], [3.42, 2.98, 36.05], [0.25, 4.83, 35.35], [5.04, 2.99, 34.24], [2.58, 4.83, 34.21], [1.22, 3.01, 33.67], [4.48, 4.8, 32.65], [1.81, 4.85, 31.91], [0.09, 3.06, 31.59], [3.68, 4.61, 30.41], [2.03, 2.99, 30.22], [3.31, 6.66, 41.04], [0.37, 8.5, 40.28], [5.21, 6.66, 39.66], [2.68, 8.49, 39.7], [1.39, 6.66, 38.58], [4.39, 8.5, 37.87], [5.71, 6.66, 36.95], [2.08, 8.49, 36.95], [3.42, 6.65, 36.05], [0.25, 8.5, 35.35], [5.04, 6.65, 34.19], [2.58, 8.51, 34.22], [1.24, 6.67, 33.65], [4.54, 8.51, 32.73], [1.9, 8.55, 31.94], [0.49, 6.76, 31.44], [3.84, 8.77, 30.54], [2.64, 6.72, 30.22], [3.31, 10.33, 41.04], [0.37, 12.17, 40.28], [5.21, 10.33, 39.66], [2.68, 12.17, 39.7], [1.39, 10.33, 38.58], [4.39, 12.17, 37.87], [5.71, 10.33, 36.95], [2.08, 12.16, 36.95], [3.42, 10.32, 36.05], [0.25, 12.18, 35.35], [5.05, 10.36, 34.26], [2.59, 12.16, 34.2], [1.23, 10.35, 33.67], [4.51, 12.15, 32.64], [1.8, 12.15, 31.88], [0.14, 10.32, 31.57], [3.72, 11.85, 30.47], [2.02, 10.28, 30.14], [3.31, 14.0, 41.04], [0.37, 15.84, 40.28], [5.21, 14.0, 39.66], [2.68, 15.84, 39.7], [1.39, 14.0, 38.58], [4.39, 15.84, 37.87], [5.71, 14.0, 36.95], [2.08, 15.84, 36.95], [3.42, 14.0, 36.05], [0.25, 15.85, 35.35], [5.05, 13.98, 34.19], [2.6, 15.84, 34.23], [1.26, 14.0, 33.65], [4.56, 15.84, 32.72], [1.98, 15.84, 31.93], [0.54, 14.09, 31.46], [3.88, 16.07, 30.49], [2.73, 13.98, 30.22]], "largest_force_eV_per_A": 0.034}, "notes_on_the_results": {"known_limit": "Against measurements of liquid metals on crystals with a gap, this method's works of separation did worse than predicting no change. They are those of ideal, clean faces, and can be many times the measured ones, above all on diamond, SiC and nitrides. Our DFT code often warns that a k-mesh, which is shifted off Γ, lacks the crystal's symmetry. For 107 bulk crystals with that warning, the HSE06 gaps were within 0.1 eV of VASP's. Its effect on the slabs is untested. ", "warnings": ["Cu₂CdSiTe₄'s bare levels, and so the dipole, are those of its partly filled plane, and may be far from a real surface's. So may the line-up, where the crystals hardly bond.", "Alone, the slab of Cu₂CdSiTe₄ has rearranged, moving an atom of Cu by 1.3 Å. Its bare levels are that slab's, and the work is measured against it."]}, "run_times": ["structure search with the learned potential PET-MAD and D3 (186 atoms): 329 s on 16 vCPUs (Intel Xeon).", "r²SCAN+rVV10 potentials and edges of a bulk crystal in our DFT code (8 atoms): 8 s on 16 vCPUs (AMD EPYC).", "HSE06 band edges of a bulk crystal in our DFT code (8 atoms): 15 s on 16 vCPUs (AMD EPYC).", "r²SCAN+rVV10 relaxation of a slab in our DFT code, 8 runs (90 to 186 atoms): 166 to 3,897 s each on 16 vCPUs (AMD EPYC, Intel Xeon).", "r²SCAN+rVV10 single point of a slab in our DFT code, 3 runs (186 atoms): 297 to 599 s each on 60 vCPUs (AMD EPYC, Intel Xeon).", "r²SCAN+rVV10 single point of a slab in our DFT code, 4 runs (90 to 96 atoms): 59 to 309 s each on 16 vCPUs (AMD EPYC, Intel Xeon)."]}